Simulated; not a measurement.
{"formula": "Ni3Pt3Sn2", "space_group": "Pmmm", "property": "Bader charges", "method": {"name": "r²SCAN, with Bader's analysis of the density", "program": "our DFT code", "known_error": "In our tests on over 100 crystals, our DFT code's and VASP's mean charges of an element differed by 0.01 e in the median, and by about 0.3 e at most, in perchlorates, where our DFT code's match a calculation with all the electrons."}, "notes": ["Sites are numbered by element in the order of the structure's list, and are given only where an element's atoms differ by 0.05 e or more.", "A Bader charge is not an oxidation state: in a salt it's usually smaller, and in an alloy it also counts how the atoms share the space.", "Our own script averages the atoms' charges, and gives any maximum of the density on a bond between two like atoms of a non-metal or metalloid to those atoms.", "Electrons between the atoms, as in an electride, count as an atom's unless the density has a maximum there.", "The values leave out spin–orbit coupling."], "caution": "The crystal's structure or ground state is in some doubt; see the notes after the results.", "structure": {"cell": {"a": 3.846, "b": 3.915, "c": 7.74}, "sites": [["Ni", "1a", 0, 0, 0], ["Ni", "2r", 0, 0.5, 0.2449], ["Pt", "1c", 0, 0, 0.5], ["Pt", "1f", 0.5, 0.5, 0], ["Pt", "1h", 0.5, 0.5, 0.5], ["Sn", "2s", 0.5, 0, 0.2423]], "relaxed_in": "r²SCAN", "starting_structure": "a guess, made by putting other elements into another crystal's structure, and relaxing or resizing it with learned potentials"}, "values": {"mean_charges_e": {"Ni": 0.08, "Pt": -0.72, "Sn": 0.96}, "charges_of_unlike_sites_e": {"Ni1": 0.01, "Ni2": 0.12, "Pt1": -0.63, "Pt2": -0.92, "Pt3": -0.62}, "mean_basin_volumes_Å3": {"Ni": 11.5, "Pt": 17.9, "Sn": 14.2}}, "ground_state": {"method": "r²SCAN", "program": "our DFT code", "energy_above_hull_meV_per_atom": 53, "magnetic_order": "antiferromagnetic", "kind_of_order_is_decided_in_this_method": false}, "notes_on_the_results": {"notes": ["The remaining notes are on the crystal's structure and ground state.", "The magnetic order is undecided, since the lowest states are too close to rank with confidence. Only some starts reach its moments, and DFT often gives such a metal moments that the real one lacks, so this one's may not be real."]}, "run_times": {"this_property": ["Our DFT code, r²SCAN single point with Bader charges (16 atoms, 400 k-points, spin-polarised): 3.6 min on 16 vCPUs (AMD EPYC)."]}}